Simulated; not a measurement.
{"series": "Core-level shifts of the host's atoms around a guest on a site of La next to Ge on a site of La in hexagonal La₂O₃", "what_changes": "the guest and the charge, and with them at times the shape or the kind of site", "about": "These values are gathered from the members' own records, and the series may have further members that aren't given here. A pair of members is compared in the methods that have both. The methods disagree on it if two put it in opposite orders, each by more than any stated margin, and it's otherwise too close to tell if one is within that margin. Signs are counted likewise. A percentage is null where the mean size is within the margin. Agreement between methods doesn't show that they're right.", "quantities": [{"quantity": "the O 1s shift of any O that is bonded to H, or else of the defect's own O, or else of the one whose bonds it changes most, or if our count of bonds finds none, of the one within 5.5 Å that has the largest initial-state shift, against its own site in the perfect crystal (or, if it's on none, the mean of the sites), in eV", "methods_and_checks": ["Each is a ΔSCF shift in VASP, with a whole core hole, on r²SCAN's structure in a cell of 120 sites, and is positive for a higher binding energy. A small v is a vacancy. This method missed its lab check: r²SCAN's shifts of hosts' atoms were a mean 56% off those measured for the same bonds at surfaces, at interfaces and in films, mostly too large at charged defects and too small at neutral ones, and its shifts of guests were 89% off. That of Si–H in silicon had the wrong sign, and no metal's line was checked."], "members": [{"member": "Al_La–Ge_La(-1)", "note": "The O is on or near a site of its own, 1.8 Å from the nearest part of the defect, and has 1 Al at 1.83 Å, 1 Ge at 1.98 Å and 2 La at 2.57 Å. Another O's initial-state shift in r²SCAN is the other way, -0.48 eV against this one's +0.43.", "r²SCAN": 0.69, "HSE06": 0.7, "PBEsol": 0.6}, {"member": "Al_La–Ge_La(-3)", "note": "The O is on or near a site of its own, 1.8 Å from the nearest part of the defect, and has 1 Al at 1.80 Å and 3 La at 2.51 to 2.62 Å.", "r²SCAN": 0.18, "HSE06": 0.18, "PBEsol": 0.11}, {"member": "Ge_La–Ge_La(-2)", "note": "The O is part of the defect itself, on no site of O's own or sharing one, and has 1 Ge at 1.83 Å and 2 La at 2.35 to 2.46 Å. The empty site of O is of kind 2 of 2, which has 4 La at 2.37 to 2.45 Å in the perfect crystal. The empty site of O is of kind 2 of 2, which has 4 La at 2.37 to 2.45 Å in the perfect crystal. Another O's initial-state shift in r²SCAN is the other way, -0.67 eV against this one's +0.04.", "r²SCAN": 0.12, "HSE06": 0.09, "PBEsol": 0.07}, {"member": "Ge_La–Ge_La(0)", "note": "The O is on or near a site of its own, 1.8 Å from the nearest part of the defect, and has 2 Ge at 1.82 to 2.07 Å and 2 La at 2.63 Å.", "r²SCAN": 1.29, "HSE06": 1.32, "PBEsol": 1.16}], "agreement": {"margin": 0.1, "all methods": {"on_each_member's_sign": {"agree": 3, "disagree": 0, "too_close_to_tell": 1}, "on_each_pair's_order": {"agree": 5, "disagree": 0, "too_close_to_tell": 1}}, "HSE06 against r²SCAN": {"on_each_member's_sign": {"agree": 3, "disagree": 0, "too_close_to_tell": 1}, "on_each_pair's_order": {"agree": 5, "disagree": 0, "too_close_to_tell": 1}, "mean_difference": 0.0025, "mean_absolute_difference_as_percent_of_the_mean_size": 3.1, "mean_absolute_difference_in_changes_between_members_as_percent_of_their_mean_size": 4.7}, "PBEsol against r²SCAN": {"on_each_member's_sign": {"agree": 3, "disagree": 0, "too_close_to_tell": 1}, "on_each_pair's_order": {"agree": 5, "disagree": 0, "too_close_to_tell": 1}, "mean_difference": -0.085, "mean_absolute_difference_as_percent_of_the_mean_size": 14.9, "mean_absolute_difference_in_changes_between_members_as_percent_of_their_mean_size": 6.5}}}]}